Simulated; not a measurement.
{"series": "Thermal ALD from Ru(C2H5)Cp(CO)2 and NH3", "what_changes": "the film or its face", "about": "These values are gathered from the members' own records, and the series may have further members that aren't given here. A pair of members is compared in the methods that have both. The methods disagree on it if two put it in opposite orders, each by more than any stated margin, and it's otherwise too close to tell if one is within that margin. Signs are counted likewise. A percentage is null where the mean size is within the margin. Agreement between methods doesn't show that they're right.", "quantities": [{"quantity": "the lowest temperature at which the film grows, limited or not, in K", "methods_and_checks": ["Our own mean-field simulations of thermal ALD on one face of the film, every 25 °C from 50 to 650 °C, with rate constants from plane-wave DFT: rev-vdW-DF2's structures and vibrations, and each functional's single points. Doses are 10 Pa of the precursor for 2 s and 100 Pa of each co-reactant for 10 s. optB88-vdW is close kin to rev-vdW-DF2, and RPBE has no dispersion, which can give a molecule a false barrier to landing. The model has only the film's own surface and buries free carbon only where a quantity says so, so it can miss the decomposition that ends a real window. It assumes that by-products never return, so that an uphill cycle can run, that a dose of Si or B limits itself, and that just one layer of a compound film can react in a cycle, and mixes freely. It also assumes that H and a co-reactant's own species don't crowd the precursor's, though in DFT's layers they do. Many windows rest on that, so a note gives rev-vdW-DF2's value with shared crowding where it differs. Each cycle has its own list of steps, whose choice can change a carbon-bearing precursor's growth hundreds of times, and decide whether there is any. A full layer can jam, since a step's products need their whole size in it, which can give a false lack of growth. Growth can be very sensitive to those sizes: making one residue 7% smaller cut one cycle's a hundredfold, and giving fragments that differ only in H their own sizes, in place of one, moved some onsets by over 200 K, in several functionals alike. Growth counts as the film's where it's near its composition, the precursor doesn't go on depositing with its residues, and no one foreign solid stays favoured, with over one atom a nm² of its foreign elements on the face, through all the doses (in unlimited growth, the precursor's) of the last cycle, or of most of the last ones where they swing. One usually is after some dose, so a real film may be impure. Growth doesn't count as self-limited where a longer dose of the precursor, or of a co-reactant with Al or Zn, was found to raise the deposit steeply, to several layers. All four functionals put every checked deposition from a halide, a carbonyl or RuO4 too far uphill, by about half of its enthalpy's mean size, so a lack of growth, or etching, may be false even where they agree. This model missed our pass mark against published processes (70% of each outcome right, and temperatures within 50 K, better than guessing their median and 75% in order). So did an earlier version, whose cases guided its changes. It ran at its own doses, on flat faces, and is fitted to no case, but wasn't built blind to any. Growth counted, self-limited or not, at any temperature that the paper tried, unless one foreign solid stayed favoured. The figures are rev-vdW-DF2's. Its new cases are too few for a pass. Of 6 processes that grew the metal, it grew it in 3, but all of those are just old cases with one more dose. In 6 that grew an oxide or a nitride, it grew no metal, but nothing else either. For 7 precursors, its temperatures of decomposition were a mean 219 K from the published ones (42% of the absolute temperature; +162 K with its sign), or 120 K (23%; +40 K) if their carbon can become graphite, against 85 K for guessing their median. Many of the published ones are only upper bounds, and one is disputed. On the old cases, which are no test of the changes, it grew the metal in 19 of the 24 that did (RPBE in 4, and rev-vdW-DF2 in 2 if every adsorbate crowds every other), and wrongly in 3 of the 11 that didn't. It was off by 78 K (16%; +58 K) in 18 lowest reported temperatures of growth, against 47 K for guessing, and by 267 K (50%; +255 K) in 8 of decomposition, or 126 K (24%; +37 K) with graphite, against 86 K. Temperatures outside 50 to 650 °C count as those ends, and without graphite 9 of the 15 precursors didn't decompose below 650 °C. Most of the processes that grew the metal burn the ligands of Ru, Rh or Ir, and none confirms the model's growth from a chloride, or of a silicide or an aluminide. The model also missed our pass mark on published processes for Co, Cu, Ni, Pt, W and four nitrides, with no silicide or aluminide among them. They were listed beforehand, but the model was then changed after runs on closely related cycles, and a few weren't calculated. In rev-vdW-DF2 it grew the metal in 13 of 15 that did (7 if every adsorbate crowds every other, and 4 in RPBE), though two of those were only a Cu precursor's own decomposition. The count stayed at 13 until more of nitrogen's steps were added, which made it 14, but that came after these results had been seen, so the gain is no test. It grew the metal in just 2 of 12 more that had been set aside as poorer tests. It grew a conducting nitride in 2 of 10 that did, and only from 450 °C. Of 28 that gave an oxide, another nitride or nothing, it wrongly grew the conductor in 11 (4 with that crowding), and nothing in 14. With O₂ or O₃ as the only co-reactant, all 12 processes of Co, Cu, Ni and W really gave oxides, but it gave the metal in 7. It was off by a mean 122 K (23% of the absolute temperature; +89 K with its sign) in 11 lowest reported temperatures of growth, most of all on the nitrides, against 79 K for guessing their median. In 11 temperatures of decomposition, many only bounds and none on Cu or Ni, it was off by 264 K (51%; +264 K), or 135 K (26%; +84 K) with graphite, against 66 K. Those figures count as 650 °C the 2 that didn't grow below that, and the 7 that didn't decompose (1 with graphite)."], "members": [{"member": "Ru(0001)", "note": "With shared crowding, none. The cycles already deposit from 648 K in rev-vdW-DF2 (solid C), 698 K in r²SCAN+rVV10 (solid C) and 648 K in optB88-vdW (solid C), and only the favouring of that solid keeps this from counting. How much of it would form wasn't calculated. The precursor's carbon has no sink in the model's main runs, so any that stays shuts the face, and limits the growth by assumption. A lack of deposition by the precursor alone, or a window's upper end, is therefore no sign that it's stable. In the other limit, if its carbon can also become graphite with no barrier, which may be too easy, the precursor alone first goes on depositing at 375 °C in rev-vdW-DF2. Only bare C atoms and chains become graphite, so any other fragments can jam the face, and delay that by over 100 K. At 400 and 475 °C in rev-vdW-DF2; 400 and 475 °C in optB88-vdW the cycles don't settle, but swing, and their mean is given. Such swings need the model's uniform layer, and may not be real.", "rev-vdW-DF2": 748.0, "r²SCAN+rVV10": 748.0, "optB88-vdW": 748.0, "RPBE": 848.0}, {"member": "Ru(10-11)", "note": "None up to 923 K in RPBE. With shared crowding, none. The cycles already deposit from 648 K in rev-vdW-DF2 (solid C), 648 K in r²SCAN+rVV10 (solid C) and 673 K in optB88-vdW (solid C), and only the favouring of that solid keeps this from counting. How much of it would form wasn't calculated. At 400 °C rev-vdW-DF2 favours solid C after Ru(C2H5)Cp(CO)2, by 0.84 eV an atom. The model keeps such atoms on top, for another dose to remove, so a real film may be less pure, or that solid. The precursor's carbon has no sink in the model's main runs, so any that stays shuts the face, and limits the growth by assumption. A lack of deposition by the precursor alone, or a window's upper end, is therefore no sign that it's stable. In the other limit, if its carbon can also become graphite with no barrier, which may be too easy, the precursor alone first goes on depositing at 325 °C in rev-vdW-DF2. Only bare C atoms and chains become graphite, so any other fragments can jam the face, and delay that by over 100 K.", "rev-vdW-DF2": 673.0, "r²SCAN+rVV10": 698.0, "optB88-vdW": 698.0}, {"member": "Ru(10-15)", "note": "With shared crowding, 898 K. The cycles already deposit from 723 K in rev-vdW-DF2 (solid C), 748 K in r²SCAN+rVV10 (solid C) and 698 K in optB88-vdW (solid C), and only the favouring of that solid keeps this from counting. How much of it would form wasn't calculated. In the model all sites are alike, and each fragment and top has the best place that was found, so on this face every site can act as the step's edge, and the terraces have no paths of their own. As the precursor lands, a ligand already lets go of much of its hold on the metal, so its binding includes that, and its first barriers aren't those of the whole molecule. Whether a search finds such a form is partly chance, and can make similar precursors' binding differ by over 2 eV. The precursor's carbon has no sink in the model's main runs, so any that stays shuts the face, and limits the growth by assumption. A lack of deposition by the precursor alone, or a window's upper end, is therefore no sign that it's stable. In the other limit, if its carbon can also become graphite with no barrier, which may be too easy, the precursor alone first goes on depositing at 300 °C in rev-vdW-DF2. Only bare C atoms and chains become graphite, so any other fragments can jam the face, and delay that by over 100 K.", "rev-vdW-DF2": 773.0, "r²SCAN+rVV10": 773.0, "optB88-vdW": 748.0, "RPBE": 673.0}], "agreement": {"margin": 25.0, "all methods but RPBE": {"on_each_member's_sign": {"agree": 3, "disagree": 0}, "on_each_pair's_order": {"agree": 2, "disagree": 0, "too_close_to_tell": 1}}, "all methods": {"on_each_member's_sign": {"agree": 3, "disagree": 0}, "on_each_pair's_order": {"agree": 2, "disagree": 0, "too_close_to_tell": 1}}, "r²SCAN+rVV10 against rev-vdW-DF2": {"on_each_member's_sign": {"agree": 3, "disagree": 0}, "on_each_pair's_order": {"agree": 2, "disagree": 0, "too_close_to_tell": 1}, "mean_difference": 8.33, "mean_absolute_difference_as_percent_of_the_mean_size": 1.1, "mean_absolute_difference_in_changes_between_members_as_percent_of_their_mean_size": 25.0}, "optB88-vdW against rev-vdW-DF2": {"on_each_member's_sign": {"agree": 3, "disagree": 0}, "on_each_pair's_order": {"agree": 2, "disagree": 0, "too_close_to_tell": 1}, "mean_difference": 0.0, "mean_absolute_difference_as_percent_of_the_mean_size": 2.3, "mean_absolute_difference_in_changes_between_members_as_percent_of_their_mean_size": 50.0}, "RPBE against rev-vdW-DF2": {"on_each_member's_sign": {"agree": 2, "disagree": 0}, "on_each_pair's_order": {"agree": 0, "disagree": 0, "too_close_to_tell": 1}, "mean_difference": 0.0, "mean_absolute_difference_as_percent_of_the_mean_size": 13.1, "mean_absolute_difference_in_changes_between_members_as_percent_of_their_mean_size": null}}}, {"quantity": "the lowest temperature at which one dose of the precursor by itself leaves a C atom a nm² in broken ligands, in K", "methods_and_checks": ["Our own mean-field simulations of thermal ALD on one face of the film, every 25 °C from 50 to 650 °C, with rate constants from plane-wave DFT: rev-vdW-DF2's structures and vibrations, and each functional's single points. Doses are 10 Pa of the precursor for 2 s and 100 Pa of each co-reactant for 10 s. optB88-vdW is close kin to rev-vdW-DF2, and RPBE has no dispersion, which can give a molecule a false barrier to landing. The model has only the film's own surface and buries free carbon only where a quantity says so, so it can miss the decomposition that ends a real window. It assumes that by-products never return, so that an uphill cycle can run, that a dose of Si or B limits itself, and that just one layer of a compound film can react in a cycle, and mixes freely. It also assumes that H and a co-reactant's own species don't crowd the precursor's, though in DFT's layers they do. Many windows rest on that, so a note gives rev-vdW-DF2's value with shared crowding where it differs. Each cycle has its own list of steps, whose choice can change a carbon-bearing precursor's growth hundreds of times, and decide whether there is any. A full layer can jam, since a step's products need their whole size in it, which can give a false lack of growth. Growth can be very sensitive to those sizes: making one residue 7% smaller cut one cycle's a hundredfold, and giving fragments that differ only in H their own sizes, in place of one, moved some onsets by over 200 K, in several functionals alike. Growth counts as the film's where it's near its composition, the precursor doesn't go on depositing with its residues, and no one foreign solid stays favoured, with over one atom a nm² of its foreign elements on the face, through all the doses (in unlimited growth, the precursor's) of the last cycle, or of most of the last ones where they swing. One usually is after some dose, so a real film may be impure. Growth doesn't count as self-limited where a longer dose of the precursor, or of a co-reactant with Al or Zn, was found to raise the deposit steeply, to several layers. All four functionals put every checked deposition from a halide, a carbonyl or RuO4 too far uphill, by about half of its enthalpy's mean size, so a lack of growth, or etching, may be false even where they agree. This model missed our pass mark against published processes (70% of each outcome right, and temperatures within 50 K, better than guessing their median and 75% in order). So did an earlier version, whose cases guided its changes. It ran at its own doses, on flat faces, and is fitted to no case, but wasn't built blind to any. Growth counted, self-limited or not, at any temperature that the paper tried, unless one foreign solid stayed favoured. The figures are rev-vdW-DF2's. Its new cases are too few for a pass. Of 6 processes that grew the metal, it grew it in 3, but all of those are just old cases with one more dose. In 6 that grew an oxide or a nitride, it grew no metal, but nothing else either. For 7 precursors, its temperatures of decomposition were a mean 219 K from the published ones (42% of the absolute temperature; +162 K with its sign), or 120 K (23%; +40 K) if their carbon can become graphite, against 85 K for guessing their median. Many of the published ones are only upper bounds, and one is disputed. On the old cases, which are no test of the changes, it grew the metal in 19 of the 24 that did (RPBE in 4, and rev-vdW-DF2 in 2 if every adsorbate crowds every other), and wrongly in 3 of the 11 that didn't. It was off by 78 K (16%; +58 K) in 18 lowest reported temperatures of growth, against 47 K for guessing, and by 267 K (50%; +255 K) in 8 of decomposition, or 126 K (24%; +37 K) with graphite, against 86 K. Temperatures outside 50 to 650 °C count as those ends, and without graphite 9 of the 15 precursors didn't decompose below 650 °C. Most of the processes that grew the metal burn the ligands of Ru, Rh or Ir, and none confirms the model's growth from a chloride, or of a silicide or an aluminide. The model also missed our pass mark on published processes for Co, Cu, Ni, Pt, W and four nitrides, with no silicide or aluminide among them. They were listed beforehand, but the model was then changed after runs on closely related cycles, and a few weren't calculated. In rev-vdW-DF2 it grew the metal in 13 of 15 that did (7 if every adsorbate crowds every other, and 4 in RPBE), though two of those were only a Cu precursor's own decomposition. The count stayed at 13 until more of nitrogen's steps were added, which made it 14, but that came after these results had been seen, so the gain is no test. It grew the metal in just 2 of 12 more that had been set aside as poorer tests. It grew a conducting nitride in 2 of 10 that did, and only from 450 °C. Of 28 that gave an oxide, another nitride or nothing, it wrongly grew the conductor in 11 (4 with that crowding), and nothing in 14. With O₂ or O₃ as the only co-reactant, all 12 processes of Co, Cu, Ni and W really gave oxides, but it gave the metal in 7. It was off by a mean 122 K (23% of the absolute temperature; +89 K with its sign) in 11 lowest reported temperatures of growth, most of all on the nitrides, against 79 K for guessing their median. In 11 temperatures of decomposition, many only bounds and none on Cu or Ni, it was off by 264 K (51%; +264 K), or 135 K (26%; +84 K) with graphite, against 66 K. Those figures count as 650 °C the 2 that didn't grow below that, and the 7 that didn't decompose (1 with graphite)."], "members": [{"member": "Ru(0001)", "note": "Perhaps lower in rev-vdW-DF2, r²SCAN+rVV10, optB88-vdW and RPBE. The precursor's carbon has no sink in the model's main runs, so any that stays shuts the face, and limits the growth by assumption. A lack of deposition by the precursor alone, or a window's upper end, is therefore no sign that it's stable. In the other limit, if its carbon can also become graphite with no barrier, which may be too easy, the precursor alone first goes on depositing at 375 °C in rev-vdW-DF2. Only bare C atoms and chains become graphite, so any other fragments can jam the face, and delay that by over 100 K.", "rev-vdW-DF2": 323.0, "r²SCAN+rVV10": 323.0, "optB88-vdW": 323.0, "RPBE": 323.0}, {"member": "Ru(10-11)", "note": "Perhaps lower in rev-vdW-DF2, r²SCAN+rVV10, optB88-vdW and RPBE. The precursor's carbon has no sink in the model's main runs, so any that stays shuts the face, and limits the growth by assumption. A lack of deposition by the precursor alone, or a window's upper end, is therefore no sign that it's stable. In the other limit, if its carbon can also become graphite with no barrier, which may be too easy, the precursor alone first goes on depositing at 325 °C in rev-vdW-DF2. Only bare C atoms and chains become graphite, so any other fragments can jam the face, and delay that by over 100 K.", "rev-vdW-DF2": 323.0, "r²SCAN+rVV10": 323.0, "optB88-vdW": 323.0, "RPBE": 323.0}, {"member": "Ru(10-15)", "note": "Perhaps lower in rev-vdW-DF2, r²SCAN+rVV10, optB88-vdW and RPBE. With shared crowding, 348 K. In the model all sites are alike, and each fragment and top has the best place that was found, so on this face every site can act as the step's edge, and the terraces have no paths of their own. As the precursor lands, a ligand already lets go of much of its hold on the metal, so its binding includes that, and its first barriers aren't those of the whole molecule. Whether a search finds such a form is partly chance, and can make similar precursors' binding differ by over 2 eV. The precursor's carbon has no sink in the model's main runs, so any that stays shuts the face, and limits the growth by assumption. A lack of deposition by the precursor alone, or a window's upper end, is therefore no sign that it's stable. In the other limit, if its carbon can also become graphite with no barrier, which may be too easy, the precursor alone first goes on depositing at 300 °C in rev-vdW-DF2. Only bare C atoms and chains become graphite, so any other fragments can jam the face, and delay that by over 100 K.", "rev-vdW-DF2": 323.0, "r²SCAN+rVV10": 323.0, "optB88-vdW": 323.0, "RPBE": 323.0}], "agreement": {"margin": 25.0, "all methods but RPBE": {"on_each_member's_sign": {"agree": 3, "disagree": 0}, "on_each_pair's_order": {"agree": 0, "disagree": 0, "too_close_to_tell": 3}}, "all methods": {"on_each_member's_sign": {"agree": 3, "disagree": 0}, "on_each_pair's_order": {"agree": 0, "disagree": 0, "too_close_to_tell": 3}}, "r²SCAN+rVV10 against rev-vdW-DF2": {"on_each_member's_sign": {"agree": 3, "disagree": 0}, "on_each_pair's_order": {"agree": 0, "disagree": 0, "too_close_to_tell": 3}, "mean_difference": 0.0, "mean_absolute_difference_as_percent_of_the_mean_size": 0.0, "mean_absolute_difference_in_changes_between_members_as_percent_of_their_mean_size": null}, "optB88-vdW against rev-vdW-DF2": {"on_each_member's_sign": {"agree": 3, "disagree": 0}, "on_each_pair's_order": {"agree": 0, "disagree": 0, "too_close_to_tell": 3}, "mean_difference": 0.0, "mean_absolute_difference_as_percent_of_the_mean_size": 0.0, "mean_absolute_difference_in_changes_between_members_as_percent_of_their_mean_size": null}, "RPBE against rev-vdW-DF2": {"on_each_member's_sign": {"agree": 3, "disagree": 0}, "on_each_pair's_order": {"agree": 0, "disagree": 0, "too_close_to_tell": 3}, "mean_difference": 0.0, "mean_absolute_difference_as_percent_of_the_mean_size": 0.0, "mean_absolute_difference_in_changes_between_members_as_percent_of_their_mean_size": null}}}, {"quantity": "the lowest temperature at which the precursor by itself goes on depositing if its carbon can also become graphite with no barrier, in K", "methods_and_checks": ["Our own mean-field simulations of thermal ALD on one face of the film, every 25 °C from 50 to 650 °C, with rate constants from plane-wave DFT: rev-vdW-DF2's structures and vibrations, and each functional's single points. Doses are 10 Pa of the precursor for 2 s and 100 Pa of each co-reactant for 10 s. optB88-vdW is close kin to rev-vdW-DF2, and RPBE has no dispersion, which can give a molecule a false barrier to landing. The model has only the film's own surface and buries free carbon only where a quantity says so, so it can miss the decomposition that ends a real window. It assumes that by-products never return, so that an uphill cycle can run, that a dose of Si or B limits itself, and that just one layer of a compound film can react in a cycle, and mixes freely. It also assumes that H and a co-reactant's own species don't crowd the precursor's, though in DFT's layers they do. Many windows rest on that, so a note gives rev-vdW-DF2's value with shared crowding where it differs. Each cycle has its own list of steps, whose choice can change a carbon-bearing precursor's growth hundreds of times, and decide whether there is any. A full layer can jam, since a step's products need their whole size in it, which can give a false lack of growth. Growth can be very sensitive to those sizes: making one residue 7% smaller cut one cycle's a hundredfold, and giving fragments that differ only in H their own sizes, in place of one, moved some onsets by over 200 K, in several functionals alike. Growth counts as the film's where it's near its composition, the precursor doesn't go on depositing with its residues, and no one foreign solid stays favoured, with over one atom a nm² of its foreign elements on the face, through all the doses (in unlimited growth, the precursor's) of the last cycle, or of most of the last ones where they swing. One usually is after some dose, so a real film may be impure. Growth doesn't count as self-limited where a longer dose of the precursor, or of a co-reactant with Al or Zn, was found to raise the deposit steeply, to several layers. All four functionals put every checked deposition from a halide, a carbonyl or RuO4 too far uphill, by about half of its enthalpy's mean size, so a lack of growth, or etching, may be false even where they agree. This model missed our pass mark against published processes (70% of each outcome right, and temperatures within 50 K, better than guessing their median and 75% in order). So did an earlier version, whose cases guided its changes. It ran at its own doses, on flat faces, and is fitted to no case, but wasn't built blind to any. Growth counted, self-limited or not, at any temperature that the paper tried, unless one foreign solid stayed favoured. The figures are rev-vdW-DF2's. Its new cases are too few for a pass. Of 6 processes that grew the metal, it grew it in 3, but all of those are just old cases with one more dose. In 6 that grew an oxide or a nitride, it grew no metal, but nothing else either. For 7 precursors, its temperatures of decomposition were a mean 219 K from the published ones (42% of the absolute temperature; +162 K with its sign), or 120 K (23%; +40 K) if their carbon can become graphite, against 85 K for guessing their median. Many of the published ones are only upper bounds, and one is disputed. On the old cases, which are no test of the changes, it grew the metal in 19 of the 24 that did (RPBE in 4, and rev-vdW-DF2 in 2 if every adsorbate crowds every other), and wrongly in 3 of the 11 that didn't. It was off by 78 K (16%; +58 K) in 18 lowest reported temperatures of growth, against 47 K for guessing, and by 267 K (50%; +255 K) in 8 of decomposition, or 126 K (24%; +37 K) with graphite, against 86 K. Temperatures outside 50 to 650 °C count as those ends, and without graphite 9 of the 15 precursors didn't decompose below 650 °C. Most of the processes that grew the metal burn the ligands of Ru, Rh or Ir, and none confirms the model's growth from a chloride, or of a silicide or an aluminide. The model also missed our pass mark on published processes for Co, Cu, Ni, Pt, W and four nitrides, with no silicide or aluminide among them. They were listed beforehand, but the model was then changed after runs on closely related cycles, and a few weren't calculated. In rev-vdW-DF2 it grew the metal in 13 of 15 that did (7 if every adsorbate crowds every other, and 4 in RPBE), though two of those were only a Cu precursor's own decomposition. The count stayed at 13 until more of nitrogen's steps were added, which made it 14, but that came after these results had been seen, so the gain is no test. It grew the metal in just 2 of 12 more that had been set aside as poorer tests. It grew a conducting nitride in 2 of 10 that did, and only from 450 °C. Of 28 that gave an oxide, another nitride or nothing, it wrongly grew the conductor in 11 (4 with that crowding), and nothing in 14. With O₂ or O₃ as the only co-reactant, all 12 processes of Co, Cu, Ni and W really gave oxides, but it gave the metal in 7. It was off by a mean 122 K (23% of the absolute temperature; +89 K with its sign) in 11 lowest reported temperatures of growth, most of all on the nitrides, against 79 K for guessing their median. In 11 temperatures of decomposition, many only bounds and none on Cu or Ni, it was off by 264 K (51%; +264 K), or 135 K (26%; +84 K) with graphite, against 66 K. Those figures count as 650 °C the 2 that didn't grow below that, and the 7 that didn't decompose (1 with graphite)."], "members": [{"member": "Ru(0001)", "note": "With shared crowding, 623 K. The precursor's carbon has no sink in the model's main runs, so any that stays shuts the face, and limits the growth by assumption. A lack of deposition by the precursor alone, or a window's upper end, is therefore no sign that it's stable. In the other limit, if its carbon can also become graphite with no barrier, which may be too easy, the precursor alone first goes on depositing at 375 °C in rev-vdW-DF2. Only bare C atoms and chains become graphite, so any other fragments can jam the face, and delay that by over 100 K.", "rev-vdW-DF2": 648.0, "r²SCAN+rVV10": 673.0, "optB88-vdW": 623.0, "RPBE": 573.0}, {"member": "Ru(10-11)", "note": "No temperature can be given in RPBE. The precursor's carbon has no sink in the model's main runs, so any that stays shuts the face, and limits the growth by assumption. A lack of deposition by the precursor alone, or a window's upper end, is therefore no sign that it's stable. In the other limit, if its carbon can also become graphite with no barrier, which may be too easy, the precursor alone first goes on depositing at 325 °C in rev-vdW-DF2. Only bare C atoms and chains become graphite, so any other fragments can jam the face, and delay that by over 100 K.", "rev-vdW-DF2": 598.0, "r²SCAN+rVV10": 623.0, "optB88-vdW": 598.0}, {"member": "Ru(10-15)", "note": "In the model all sites are alike, and each fragment and top has the best place that was found, so on this face every site can act as the step's edge, and the terraces have no paths of their own. As the precursor lands, a ligand already lets go of much of its hold on the metal, so its binding includes that, and its first barriers aren't those of the whole molecule. Whether a search finds such a form is partly chance, and can make similar precursors' binding differ by over 2 eV. The precursor's carbon has no sink in the model's main runs, so any that stays shuts the face, and limits the growth by assumption. A lack of deposition by the precursor alone, or a window's upper end, is therefore no sign that it's stable. In the other limit, if its carbon can also become graphite with no barrier, which may be too easy, the precursor alone first goes on depositing at 300 °C in rev-vdW-DF2. Only bare C atoms and chains become graphite, so any other fragments can jam the face, and delay that by over 100 K.", "rev-vdW-DF2": 573.0, "r²SCAN+rVV10": 623.0, "optB88-vdW": 573.0}]}, {"quantity": "the width of the film's window of self-limited growth up to 400 °C, in K (25 for each temperature in it)", "methods_and_checks": ["Our own mean-field simulations of thermal ALD on one face of the film, every 25 °C from 50 to 650 °C, with rate constants from plane-wave DFT: rev-vdW-DF2's structures and vibrations, and each functional's single points. Doses are 10 Pa of the precursor for 2 s and 100 Pa of each co-reactant for 10 s. optB88-vdW is close kin to rev-vdW-DF2, and RPBE has no dispersion, which can give a molecule a false barrier to landing. The model has only the film's own surface and buries free carbon only where a quantity says so, so it can miss the decomposition that ends a real window. It assumes that by-products never return, so that an uphill cycle can run, that a dose of Si or B limits itself, and that just one layer of a compound film can react in a cycle, and mixes freely. It also assumes that H and a co-reactant's own species don't crowd the precursor's, though in DFT's layers they do. Many windows rest on that, so a note gives rev-vdW-DF2's value with shared crowding where it differs. Each cycle has its own list of steps, whose choice can change a carbon-bearing precursor's growth hundreds of times, and decide whether there is any. A full layer can jam, since a step's products need their whole size in it, which can give a false lack of growth. Growth can be very sensitive to those sizes: making one residue 7% smaller cut one cycle's a hundredfold, and giving fragments that differ only in H their own sizes, in place of one, moved some onsets by over 200 K, in several functionals alike. Growth counts as the film's where it's near its composition, the precursor doesn't go on depositing with its residues, and no one foreign solid stays favoured, with over one atom a nm² of its foreign elements on the face, through all the doses (in unlimited growth, the precursor's) of the last cycle, or of most of the last ones where they swing. One usually is after some dose, so a real film may be impure. Growth doesn't count as self-limited where a longer dose of the precursor, or of a co-reactant with Al or Zn, was found to raise the deposit steeply, to several layers. All four functionals put every checked deposition from a halide, a carbonyl or RuO4 too far uphill, by about half of its enthalpy's mean size, so a lack of growth, or etching, may be false even where they agree. This model missed our pass mark against published processes (70% of each outcome right, and temperatures within 50 K, better than guessing their median and 75% in order). So did an earlier version, whose cases guided its changes. It ran at its own doses, on flat faces, and is fitted to no case, but wasn't built blind to any. Growth counted, self-limited or not, at any temperature that the paper tried, unless one foreign solid stayed favoured. The figures are rev-vdW-DF2's. Its new cases are too few for a pass. Of 6 processes that grew the metal, it grew it in 3, but all of those are just old cases with one more dose. In 6 that grew an oxide or a nitride, it grew no metal, but nothing else either. For 7 precursors, its temperatures of decomposition were a mean 219 K from the published ones (42% of the absolute temperature; +162 K with its sign), or 120 K (23%; +40 K) if their carbon can become graphite, against 85 K for guessing their median. Many of the published ones are only upper bounds, and one is disputed. On the old cases, which are no test of the changes, it grew the metal in 19 of the 24 that did (RPBE in 4, and rev-vdW-DF2 in 2 if every adsorbate crowds every other), and wrongly in 3 of the 11 that didn't. It was off by 78 K (16%; +58 K) in 18 lowest reported temperatures of growth, against 47 K for guessing, and by 267 K (50%; +255 K) in 8 of decomposition, or 126 K (24%; +37 K) with graphite, against 86 K. Temperatures outside 50 to 650 °C count as those ends, and without graphite 9 of the 15 precursors didn't decompose below 650 °C. Most of the processes that grew the metal burn the ligands of Ru, Rh or Ir, and none confirms the model's growth from a chloride, or of a silicide or an aluminide. The model also missed our pass mark on published processes for Co, Cu, Ni, Pt, W and four nitrides, with no silicide or aluminide among them. They were listed beforehand, but the model was then changed after runs on closely related cycles, and a few weren't calculated. In rev-vdW-DF2 it grew the metal in 13 of 15 that did (7 if every adsorbate crowds every other, and 4 in RPBE), though two of those were only a Cu precursor's own decomposition. The count stayed at 13 until more of nitrogen's steps were added, which made it 14, but that came after these results had been seen, so the gain is no test. It grew the metal in just 2 of 12 more that had been set aside as poorer tests. It grew a conducting nitride in 2 of 10 that did, and only from 450 °C. Of 28 that gave an oxide, another nitride or nothing, it wrongly grew the conductor in 11 (4 with that crowding), and nothing in 14. With O₂ or O₃ as the only co-reactant, all 12 processes of Co, Cu, Ni and W really gave oxides, but it gave the metal in 7. It was off by a mean 122 K (23% of the absolute temperature; +89 K with its sign) in 11 lowest reported temperatures of growth, most of all on the nitrides, against 79 K for guessing their median. In 11 temperatures of decomposition, many only bounds and none on Cu or Ni, it was off by 264 K (51%; +264 K), or 135 K (26%; +84 K) with graphite, against 66 K. Those figures count as 650 °C the 2 that didn't grow below that, and the 7 that didn't decompose (1 with graphite)."], "members": [{"member": "Ru(0001)", "note": "The precursor's carbon has no sink in the model's main runs, so any that stays shuts the face, and limits the growth by assumption. A lack of deposition by the precursor alone, or a window's upper end, is therefore no sign that it's stable. In the other limit, if its carbon can also become graphite with no barrier, which may be too easy, the precursor alone first goes on depositing at 375 °C in rev-vdW-DF2. Only bare C atoms and chains become graphite, so any other fragments can jam the face, and delay that by over 100 K. At 400 and 475 °C in rev-vdW-DF2; 400 and 475 °C in optB88-vdW the cycles don't settle, but swing, and their mean is given. Such swings need the model's uniform layer, and may not be real.", "rev-vdW-DF2": 0.0, "r²SCAN+rVV10": 0.0, "optB88-vdW": 0.0, "RPBE": 0.0}, {"member": "Ru(10-11)", "note": "With shared crowding, 0 K. The precursor's own deposition leaves 0 K of rev-vdW-DF2's window if its carbon can also become graphite with no barrier. At 400 °C rev-vdW-DF2 favours solid C after Ru(C2H5)Cp(CO)2, by 0.84 eV an atom. The model keeps such atoms on top, for another dose to remove, so a real film may be less pure, or that solid. The precursor's carbon has no sink in the model's main runs, so any that stays shuts the face, and limits the growth by assumption. A lack of deposition by the precursor alone, or a window's upper end, is therefore no sign that it's stable. In the other limit, if its carbon can also become graphite with no barrier, which may be too easy, the precursor alone first goes on depositing at 325 °C in rev-vdW-DF2. Only bare C atoms and chains become graphite, so any other fragments can jam the face, and delay that by over 100 K.", "rev-vdW-DF2": 25.0, "r²SCAN+rVV10": 0.0, "optB88-vdW": 0.0, "RPBE": 0.0}, {"member": "Ru(10-15)", "note": "In the model all sites are alike, and each fragment and top has the best place that was found, so on this face every site can act as the step's edge, and the terraces have no paths of their own. As the precursor lands, a ligand already lets go of much of its hold on the metal, so its binding includes that, and its first barriers aren't those of the whole molecule. Whether a search finds such a form is partly chance, and can make similar precursors' binding differ by over 2 eV. The precursor's carbon has no sink in the model's main runs, so any that stays shuts the face, and limits the growth by assumption. A lack of deposition by the precursor alone, or a window's upper end, is therefore no sign that it's stable. In the other limit, if its carbon can also become graphite with no barrier, which may be too easy, the precursor alone first goes on depositing at 300 °C in rev-vdW-DF2. Only bare C atoms and chains become graphite, so any other fragments can jam the face, and delay that by over 100 K.", "rev-vdW-DF2": 0.0, "r²SCAN+rVV10": 0.0, "optB88-vdW": 0.0, "RPBE": 25.0}], "agreement": {"margin": 25.0, "all methods but RPBE": {"on_each_member's_sign": {"agree": 0, "disagree": 0, "too_close_to_tell": 3}, "on_each_pair's_order": {"agree": 0, "disagree": 0, "too_close_to_tell": 3}}, "all methods": {"on_each_member's_sign": {"agree": 0, "disagree": 0, "too_close_to_tell": 3}, "on_each_pair's_order": {"agree": 0, "disagree": 0, "too_close_to_tell": 3}}, "r²SCAN+rVV10 against rev-vdW-DF2": {"on_each_member's_sign": {"agree": 0, "disagree": 0, "too_close_to_tell": 3}, "on_each_pair's_order": {"agree": 0, "disagree": 0, "too_close_to_tell": 3}, "mean_difference": -8.33, "mean_absolute_difference_as_percent_of_the_mean_size": null, "mean_absolute_difference_in_changes_between_members_as_percent_of_their_mean_size": null}, "optB88-vdW against rev-vdW-DF2": {"on_each_member's_sign": {"agree": 0, "disagree": 0, "too_close_to_tell": 3}, "on_each_pair's_order": {"agree": 0, "disagree": 0, "too_close_to_tell": 3}, "mean_difference": -8.33, "mean_absolute_difference_as_percent_of_the_mean_size": null, "mean_absolute_difference_in_changes_between_members_as_percent_of_their_mean_size": null}, "RPBE against rev-vdW-DF2": {"on_each_member's_sign": {"agree": 0, "disagree": 0, "too_close_to_tell": 3}, "on_each_pair's_order": {"agree": 0, "disagree": 0, "too_close_to_tell": 3}, "mean_difference": 0.0, "mean_absolute_difference_as_percent_of_the_mean_size": null, "mean_absolute_difference_in_changes_between_members_as_percent_of_their_mean_size": null}}}]}